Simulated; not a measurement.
{"formula": "Fr2Ni3S4", "space_group": "Fmmm", "property": "orbital make-up of the electronic states", "method": {"name": "r²SCAN+rVV10, with Löwdin's projections of the states", "program": "our DFT code", "known_error": "In our tests on 61 crystals, our DFT code and VASP agreed within 0.05 eV on a centre and 1 point on a share nine times in ten, but another choice of orbitals often changes a share by 10 to 60% of itself, and typically moves a centre by 0.1 eV, or by 0.3 for an early metal's d and 0.7 for a metal's p."}, "notes": ["Our DFT code projects the states on free atoms' orbitals, made orthogonal by Löwdin's method, and our own script averages over energy, so counts and shares are approximate.", "A shell's centre is the mean energy of the middle 80% of its filled states, over all its element's atoms, and its marks are the means around their 10% and 90% points. Its count includes its share of the bonds, so a formally empty shell has one too.", "Energies are from the valence-band top, and states are counted down to −12 eV, or −17 for S 3p. A shell may have gaps between its marks, so its centre is a mean and needn't be a level. Weight in a distant band can pull a mark far out, and the centre too.", "The shares of the highest filled and the lowest empty state are means over any states that are degenerate with them. Those within 0.3 eV can differ, since a flatter band nearby can outweigh that state.", "The rest of the states lies in shells that aren't named, such as most elements' outer s, or in no orbital, as between the atoms. Most metals' empty p shells aren't projected on, so their neighbours' counts and shares take in part of that weight.", "The values leave out spin–orbit coupling.", "The remaining notes are on the crystal's structure and ground state.", "Nearly all the compounds of Fr from which the hull is built are copies of like elements' compounds, so a missing competing phase is likelier than usual.", "The gap in r²SCAN+rVV10 is typically 20 to 30% too narrow, by our tests."], "structure": {"cell": {"a": 5.925, "b": 10.05, "c": 14.883}, "sites": [["Fr", "8i", 0, 0, 0.3357], ["Ni", "4a", 0, 0, 0], ["Ni", "8e", 0.25, 0.25, 0], ["S", "16m", 0, 0.1677, 0.095]], "relaxed_in": "r²SCAN+rVV10", "starting_structure": "a guess, made by putting other elements into another crystal's structure, with its cell estimated from like compounds, by learned potentials and a fit to DFT's volumes"}, "values": {"filled_shells": {"Ni 3d": {"electrons_per_atom": 8.7, "centre_eV": -1.44, "lower_mark_eV": -4.0, "upper_mark_eV": -0.2}, "S 3p": {"electrons_per_atom": 4.8, "centre_eV": -3.59, "lower_mark_eV": -5.8, "upper_mark_eV": -1.0}}, "shares_within_0.3_eV_of_the_valence_band_top_percent": {"Ni 3d": 76, "S 3p": 20, "the rest": 4}, "shares_within_0.3_eV_of_the_conduction_band_bottom_percent": {"Ni 3d": 45, "S 3p": 43, "the rest": 12}, "shares_of_the_highest_filled_state_percent": {"Ni 3d": 53, "S 3p": 46, "the rest": 1}, "shares_of_the_lowest_empty_state_percent": {"Ni 3d": 47, "S 3p": 36, "the rest": 17}}, "ground_state": {"method": "r²SCAN+rVV10", "program": "our DFT code", "energy_above_hull_meV_per_atom": 0, "magnetic_order": "none"}, "run_times": {"this_property": ["Our DFT code, r²SCAN+rVV10 single point with density of states (9 atoms, 5×5×5 k-mesh, 12×12×12 k-mesh for the density of states): 19 s on 16 vCPUs (AMD EPYC)."]}}